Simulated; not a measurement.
{"title": "Ordered monolayers of R–SH (R = ethyl) on bare monoclinic HfO₂(001)", "method": "Plane-wave PAW DFT in VASP 6.6.1, at 0 K with no vibrations. rev-vdW-DF2 relaxed the structures, and r²SCAN+rVV10, optB88-vdW and BEEF-vdW are single points on those. The three vdW-DFs use VASP's recommended PAW datasets at 500 eV, and r²SCAN+rVV10 harder ones at 600 eV. The single points have real-space projectors, a dipole correction and on a metal a finer mesh of k-points than the relaxations. Smearing is Gaussian, of 0.15 eV on a metal and otherwise 0.03, and energies are extrapolated to none. At each density, rigid molecules with extended chains were packed from random starts, the learned potential PET-MAD-S with D3 relaxed and varied the best of those, and DFT relaxed the lowest few. The free molecule is the lowest of up to four conformers, with its chain extended. A second search on the potential began from the lowest arrangements of the heads and their protons that it had found with ethyl tails.", "known_errors": "This kind of calculation missed our marks against measured monolayers, each of which was compared at its measured density, or else at the one with the lowest energy per molecule. For 33 layers the change of work function was off by 0.5 to 0.6 eV (69 to 87%, by the functional), mostly too negative, which is about as poor as guessing one value. Only 8 of those were measured from a clean face, and there rev-vdW-DF2 was off by 0.4 eV (56%). The tilts of 22 were off by 23° (109%), mostly too large. The thicknesses of 13 were off by 18%, and the densities of 18 by 19%, both mostly too small. The energies are unchecked. A second, harder search of 55 random layers found a packing over 0.1 eV lower for 3 of them, by up to 0.3 eV (16%). It moved their changes of work function, which depend strongly on the packing, by about 0.14 eV (12%) on average, and by up to 1.6 eV. Finer k-points moved 16 layers' energies by at most 0.02 eV (0.3% on average). The layer is a perfect crystal with at most three molecules in its cell, on a flat face. So small a cell can space the heads unevenly, which overstates a layer's crowding. A real layer has disordered chains, domains and pinholes, and may rebuild the face, as thiolates do on Cu, Ag and Au by binding adatoms. The search started from the stated form of the head, with acidic protons free to move, so another form may be lower. No barrier to forming the layer, or to its falling apart, was calculated. The energies leave out the entropy that a gas loses on binding, and any solvent, so they don't by themselves say which density forms. ", "face": {"name": "bare monoclinic HfO₂(001)", "made": "The slab was cut from the bulk crystal, with 4 trilayers, of which the lowest is held. Its back is bare and relaxed. It keeps the lattice constants of r²SCAN+rVV10, and was relaxed again in each layer's own cell.", "reference": "In some cells the clean face takes another form, which in rev-vdW-DF2 lowers its energy by 0.26 eV per nm², and changes its work function by +0.32 eV. The energies and changes of work function all count from that form, whose gain per area and vacuum level are from runs in one such cell."}, "molecule": {"formula": "C₂H₆S", "smiles": "SCC", "R": "ethyl"}, "equation": "R–SH → RS* + H*", "notation": "* marks what is on the face, and a negative energy is downhill from the clean face and the gas. The H* is on one of the face's anions. A tilt is from the face's normal, and the thickness runs from the clean face's highest atom to each molecule's highest, both other than H, and is averaged over the cell's molecules. The change of work function is that of the vacuum level over the face, against that under the slab. It leaves out band bending.", "layers": [{"molecules_per_nm²": 3.79, "area_per_molecule_Å²": 26.4, "molecules_in_the_cell": 1, "k_points": "3×3", "energy_of_the_equation_per_molecule_eV": {"rev-vdW-DF2": -1.49, "r²SCAN+rVV10": -1.72, "optB88-vdW": -1.59, "BEEF-vdW": -0.98}, "energy_per_area_in_rev-vdW-DF2_eV_per_nm²": -5.6, "change_of_work_function_eV": {"rev-vdW-DF2": -1.55, "r²SCAN+rVV10": -1.54, "optB88-vdW": -1.55, "BEEF-vdW": -1.47}, "thickness_Å": 3.2, "each_molecule's_bonds_to_the_face_Å": ["S–Hf 2.59, S–Hf 2.98"], "packings_relaxed_with_the_potential": 152, "DFT's_other_packings_above_it_eV_per_molecule": [0.01, 0.02]}, {"molecules_per_nm²": 2.53, "area_per_molecule_Å²": 39.6, "molecules_in_the_cell": 2, "k_points": "2×3", "energy_of_the_equation_per_molecule_eV": {"rev-vdW-DF2": -1.67, "r²SCAN+rVV10": -1.91, "optB88-vdW": -1.78, "BEEF-vdW": -1.24}, "energy_per_area_in_rev-vdW-DF2_eV_per_nm²": -4.2, "change_of_work_function_eV": {"rev-vdW-DF2": -1.2, "r²SCAN+rVV10": -1.19, "optB88-vdW": -1.2, "BEEF-vdW": -1.15}, "thickness_Å": 2.9, "each_molecule's_bonds_to_the_face_Å": ["S–Hf 2.61, S–Hf 2.83", "S–Hf 2.59, S–Hf 2.83"], "packings_relaxed_with_the_potential": 315, "DFT's_other_packings_above_it_eV_per_molecule": [0.04, 0.14]}], "between_the_densities": {"molecules_per_nm²_with_the_lowest_energy_per_molecule": {"rev-vdW-DF2": 2.53, "r²SCAN+rVV10": 2.53, "optB88-vdW": 2.53, "BEEF-vdW": 2.53}, "one_density_is_within_0.05_eV_of_the_lowest_in_every_method": true, "energy_of_each_added_molecule_eV": {"from 2.53 to 3.79 per nm²": {"rev-vdW-DF2": -1.1, "r²SCAN+rVV10": -1.3, "optB88-vdW": -1.2, "BEEF-vdW": -0.5}}, "note": "An added molecule's energy is a small difference between two layers, which magnifies their errors several times."}, "structure_of_one_layer": {"molecules_per_nm²": 3.79, "cell_Å": [[5.089, 0.0, 0.0], [0.0, 5.184, 0.0], [0.0, 0.0, 30.0]], "atoms_Å": ["O 4.04 3.69 1.00 held", "O 1.29 1.03 1.26 held", "Hf 2.81 4.95 1.89 held", "Hf 0.11 2.40 2.10 held", "O 1.55 3.67 2.67 held", "O 3.63 1.30 3.00 held", "O 3.94 3.97 3.57", "O 0.85 1.63 4.02", "Hf 2.48 2.81 4.46", "Hf 4.74 0.22 4.83", "O 1.27 4.22 5.25", "O 3.17 1.30 5.75", "O 3.62 3.83 6.15", "O 0.40 0.92 6.73", "Hf 2.08 4.96 7.08", "Hf 4.30 2.37 7.50", "O 0.89 3.51 7.84", "O 2.77 1.25 8.40", "O 3.21 3.91 8.77", "O -0.03 1.74 9.44", "Hf 1.60 2.90 9.76", "Hf 3.94 0.16 10.03", "O 0.52 4.36 10.44", "O 2.46 1.38 10.94", "S 3.03 4.07 12.09", "C 4.34 3.00 12.80", "C 3.90 2.40 14.13", "H 4.58 2.21 12.07", "H 5.25 3.62 12.91", "H 3.67 3.18 14.86", "H 4.71 1.76 14.54", "H 3.01 1.76 14.02", "H 2.32 1.27 11.90"]}, "run_times": ["rev-vdW-DF2 relaxation of a molecule in VASP, with the learned potential PET-MAD-S choosing the steps, 2 runs (9 atoms): 448 to 535 s each on 8 vCPUs (AMD EPYC, Intel Xeon).", "single points of a molecule in VASP, in rev-vdW-DF2, optB88-vdW, BEEF-vdW (9 atoms): 409 s on 8 vCPUs (AMD EPYC).", "single points of a molecule in VASP, in r²SCAN+rVV10 (9 atoms): 461 s on 8 vCPUs (AMD EPYC).", "search over packings with the learned potential PET-MAD-S and D3, 5 runs (33 atoms): 91 to 240 s each on 16 vCPUs (AMD EPYC, Intel Xeon).", "rev-vdW-DF2 relaxation in VASP, with the learned potential PET-MAD-S choosing the steps, 5 runs (24 to 33 atoms): 196 to 264 s each on 16 vCPUs (AMD EPYC, Intel Xeon).", "single points in VASP, in rev-vdW-DF2, optB88-vdW, BEEF-vdW, 2 runs (24 to 33 atoms): 293 to 363 s each on 16 vCPUs (AMD EPYC).", "single points in VASP, in r²SCAN+rVV10, 4 runs (24 to 90 atoms): 192 to 1,304 s each on 32 vCPUs (AMD EPYC, Intel Xeon).", "single points in VASP, in rev-vdW-DF2, with spin (33 atoms): 211 s on 16 vCPUs (AMD EPYC).", "search over packings with the learned potential PET-MAD-S and D3, 5 runs (90 atoms): 398 to 637 s each on 32 vCPUs (AMD EPYC, Intel Xeon).", "rev-vdW-DF2 relaxation in VASP, with the learned potential PET-MAD-S choosing the steps, 5 runs (72 to 90 atoms): 279 to 664 s each on 32 vCPUs (AMD EPYC).", "single points in VASP, in rev-vdW-DF2, optB88-vdW, BEEF-vdW, 2 runs (72 to 90 atoms): 633 to 648 s each on 32 vCPUs (AMD EPYC).", "single points in VASP, in rev-vdW-DF2, with spin (90 atoms): 576 s on 32 vCPUs (AMD EPYC)."]}